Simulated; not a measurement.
{"formula": "Sc2TiIr3", "space_group": "P4/mmm", "property": "Bader charges", "method": {"name": "r²SCAN, with Bader's analysis of the density", "program": "our DFT code", "known_error": "In our tests on over 100 crystals, our DFT code's and VASP's mean charges of an element differed by 0.01 e in the median, and by about 0.3 e at most, in perchlorates, where our DFT code's match a calculation with all the electrons."}, "notes": ["Sites are numbered by element in the order of the structure's list, and are given only where an element's atoms differ by 0.05 e or more.", "A Bader charge is not an oxidation state: in a salt it's usually smaller, and in an alloy it also counts how the atoms share the space.", "Our own script averages the atoms' charges, and gives any maximum of the density on a bond between two like atoms of a non-metal or metalloid to those atoms.", "Electrons between the atoms, as in an electride, count as an atom's unless the density has a maximum there.", "The values leave out spin–orbit coupling."], "values": {"mean_charges_e": {"Sc": 1.62, "Ti": 1.61, "Ir": -1.62}, "charges_of_unlike_sites_e": {"Ir1": -1.69, "Ir2": -1.58}, "mean_basin_volumes_Å3": {"Sc": 9.6, "Ti": 8.6, "Ir": 22.9}}, "structure": {"cell": {"a": 3.071, "c": 10.235}, "sites": [["Sc", "2g", 0, 0, 0.3328], ["Ti", "1a", 0, 0, 0], ["Ir", "1d", 0.5, 0.5, 0.5], ["Ir", "2h", 0.5, 0.5, 0.1502]], "relaxed_in": "r²SCAN", "starting_structure": "a guess, made by putting other elements into another crystal's structure, and relaxing or resizing it with learned potentials"}, "ground_state": {"method": "r²SCAN", "program": "our DFT code", "energy_above_hull_meV_per_atom": 17, "magnetic_order": "none"}, "run_times": {"this_property": ["Our DFT code, r²SCAN single point with Bader charges (6 atoms, 972 k-points): 17 s on 4 vCPUs (AMD EPYC)."]}}